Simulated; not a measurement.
{"property": "binding of a point defect to a dislocation", "host": "Al", "host_structure": "fcc", "dislocation": "1/2⟨110⟩ 60° dislocation", "burgers_vector": "1/2⟨110⟩, 2.84 Å long", "line": "⟨110⟩", "glide_plane": "{111}", "defect": "Au in place of Al", "series": ["Substitutes for Al, and its vacancy, at the 1/2⟨110⟩ 60° dislocation in Al, by defect", "Au in place of Al at the dislocations of Al, by dislocation", "Substitutional Au at the 1/2⟨110⟩ 60° dislocation in fcc elements, by host"], "definition": "The defect's energy in the perfect crystal less that at its best place found at the core, each over the same cell without it, so that a positive value means attraction. The defect is defined by the atoms added and removed, and may take any shape.", "cell": "A periodic cell of 630 atoms, 8.5 Å long along the line, has two straight dislocations of opposite sign. Each lies 24 Å from the nearest other, and the cell was strained to cancel its mean normal stresses across the line, which leaves shear stresses of up to 0.4 GPa. Like dislocations repeat every 43 Å on a glide plane, which makes a split or spread core narrower than a lone one. One dislocation takes the defect.", "method": "Plane-wave PAW DFT in our DFT code, at 0 K, with no vibrations or spin–orbit coupling. Every run has a cutoff of 330 eV (the middle of its fade, and below the program's default for many elements) and Gaussian smearing of 0.25 eV. PBEsol relaxed the structures, at its own lattice. The values in r²SCAN and RPBE are single points on those, scaled to each one's own volume. Each supercell's energy follows our DFT code's search for lower electronic states, magnetic ones included. The reference is a perfect supercell of 243 atoms with the same length along the line. Forces are under 0.02 eV/Å, with the atoms over 11 Å across the line from the defect held, on a 1×1×2 k-mesh that is shifted by a quarter step. Half-shifted meshes of 2×2×7 and 3×3×7 in the two cells, run from the same moments with no new search, change PBEsol's binding by +0.05 eV, which is added to each method's value. They also decide between places within 0.08 eV.", "search": "At the core the learned potential PET-MAD made 39 relaxations, from unlike sites and from random leaps. DFT relaxed 5 structures: the lowest of those and some sites picked for their strain or bonding. The perfect crystal was searched likewise, with 1 in DFT.", "known_errors": "This kind of calculation narrowly missed its check against measurements. r²SCAN gave 9 of 13 bindings within a factor of 1.5 (median error 18%), while H in Al, N in Fe, O in Ta and Ag in Al were 36 to 70% too weak. Differences between like cases had 13 of 16 signs right, but a median error of 53%, where 50% was allowed. That covers only the hosts Al, Fe, Ni, Cu, Ag, Ta and W. In a test with embedded-atom potentials, this cell bound a vacancy 15% more strongly in Al and 26% more strongly in Cu than a cell over twice as wide. In 5 DFT repeats, a line at least half as long again changed the binding by 0.015 eV (3%) on average. In 11 random cases, a search twice as wide and from another seed changed none by over 0.03 eV (3%). On nine bindings in Al, Cu, Mo and W, eight of them in smaller cells, r²SCAN in VASP differed by 0.012 eV (2%) on average, and by at most 0.035 eV (9%). On 27 in Al, Nb and Ta it differed by 0.029 eV (4%) on average, and most for Fe, whose moments differed too: by 0.12 eV (14%) in Ta, and by 0.23 eV in Nb, where our DFT code found no binding. In 58 tests of r²SCAN, PBEsol and RPBE on small cells, these settings gave forces within 0.5% of those at 600 eV with the default cores.", "binding_energy_eV": {"PBEsol": 0.14, "r²SCAN": 0.14, "RPBE": 0.13}, "agreement": "All find attraction. They span 0.01 eV, or 7% of their mean size.", "by_place": {"about": "PBEsol's binding at each unlike place that it relaxed, on the relaxations' mesh, plus the finer meshes' change of the best place's binding. So the other rows can be 0.1 eV off.", "columns": ["x from the core's middle (Å)", "y", "the clean site's volume (% over the crystal's)", "nearest atoms", "binding (eV)"], "rows": [[4.4, -1.1, -0.4, "11 Al at 2.66–2.93 Å", 0.14], [-2.6, -1.0, -2.3, "11 Al at 2.68–2.92 Å", 0.13], [-2.9, 1.5, 8.2, "10 Al at 2.66–3.20 Å", 0.05], [6.2, -12.6, -0.1, "12 Al at 2.80–2.86 Å", 0.01, "between the dislocations"], [-1.9, -3.5, -2.6, "12 Al at 2.74–3.01 Å", -0.02]]}, "structures_in_PBEsol": {"about": "Of the main states. Atoms are given in Å from the guest, with z along the line, and at the core y normal to {111}. The crystal's nearest neighbours are 2.84 Å apart. A Löwdin charge depends on its basis, and suits only a comparison of the two places.", "clean_core": {"atoms_unlike_the_crystal's_by_common_neighbour_analysis_in_2.84_ang_of_line": {"hcp": 4, "other": 4}}, "at_the_core": {"ang_from_the_core's_middle": 4.5, "side": "the extra half-plane's (compressed)", "clean_site's_Voronoi_volume_percent_over_the_crystal's": -0.4, "nearest_atoms": "11 Al at 2.66–2.93 Å", "ang_off_its_site": 0.1, "host_atoms_that_moved_over_0.3_bonds": 0, "Lowdin_charge_e": 0.76, "moment_added_to_the_cell_muB": 0.0, "atoms": ["Au 0.00 0.00 0.00", "Al -2.34 0.12 -1.25", "Al 2.35 0.20 1.26", "Al 1.14 2.44 -0.44", "Al -1.51 -2.30 0.04", "Al 0.89 -2.24 1.38", "Al -0.01 0.10 -2.81", "Al 0.90 -2.24 -1.48", "Al -0.01 0.10 2.84", "Al -2.37 0.09 1.59", "Al 2.39 0.16 -1.59", "Al -1.56 2.44 0.44", "Al 1.20 2.51 2.43", "Al -1.57 2.48 -2.43", "Al -1.50 -2.28 -2.81", "Al 3.30 -2.13 -0.14", "Al -1.51 -2.28 2.89"]}, "in_the_perfect_crystal": {"nearest_atoms": "12 Al at 2.83–2.85 Å", "ang_off_its_site": 0.0, "host_atoms_that_moved_over_0.3_bonds": 0, "Lowdin_charge_e": 0.76, "moment_added_to_the_cell_muB": 0.0, "atoms": ["Au 0.00 0.00 0.00", "Al 0.00 0.00 2.83", "Al 0.00 0.00 -2.84", "Al 1.64 2.31 0.00", "Al -1.64 -2.32 0.00", "Al -0.82 2.32 -1.42", "Al -0.82 2.32 1.42", "Al -2.46 0.00 1.42", "Al 0.82 -2.32 1.42", "Al 2.46 0.00 -1.42", "Al 0.82 -2.32 -1.42", "Al 2.47 0.00 1.42", "Al -2.46 0.00 -1.42", "Al 1.64 2.32 2.85", "Al -1.64 -2.32 2.84", "Al 1.65 2.32 -2.85", "Al -1.64 -2.32 -2.85", "Al -3.29 2.32 0.00", "Al 3.29 -2.32 0.00"]}}, "run_times": ["PBEsol relaxation of the host alone in the dipole's cell, with a search for lower electronic states, in our DFT code (630 atoms): 513 s on 32 vCPUs (AMD EPYC).", "a search of a defect's sites and shapes, with the learned potential PET-MAD, 2 runs (243 to 630 atoms): 136 to 208 s each on 16 vCPUs (AMD EPYC).", "PBEsol relaxation of the defect in the dipole's cell, with a search for lower electronic states, in our DFT code, 5 runs (630 atoms): 35 to 36 s each on one H100.", "PBEsol single point of the host alone in the dipole's cell, on a finer mesh, in our DFT code (630 atoms): 22 s on one H100.", "PBEsol single point of the defect in the dipole's cell, on a finer mesh, in our DFT code, 2 runs (630 atoms): 24 s each on one H100.", "r²SCAN single point of the defect in the dipole's cell, with a search for lower electronic states, in our DFT code (630 atoms): 43 s on one H100.", "r²SCAN single point of the host alone in the dipole's cell, with a search for lower electronic states, in our DFT code (630 atoms): 591 s on 32 vCPUs (AMD EPYC).", "RPBE single point of the defect in the dipole's cell, with a search for lower electronic states, in our DFT code (630 atoms): 29 s on one H100.", "RPBE single point of the host alone in the dipole's cell, with a search for lower electronic states, in our DFT code (630 atoms): 409 s on 32 vCPUs (AMD EPYC).", "PBEsol relaxation of the host alone in the perfect supercell, with a search for lower electronic states, in our DFT code (243 atoms): 136 s on 8 vCPUs (AMD EPYC).", "PBEsol relaxation of the defect in the perfect supercell, with a search for lower electronic states, in our DFT code (243 atoms): 12 s on one H100.", "PBEsol single point of the host alone in the perfect supercell, on a finer mesh, in our DFT code (243 atoms): 67 s on 32 vCPUs (AMD EPYC).", "PBEsol single point of the defect in the perfect supercell, on a finer mesh, in our DFT code (243 atoms): 12 s on one H100.", "r²SCAN single point of the defect in the perfect supercell, with a search for lower electronic states, in our DFT code (243 atoms): 12 s on one H100.", "r²SCAN single point of the host alone in the perfect supercell, with a search for lower electronic states, in our DFT code (243 atoms): 176 s on 8 vCPUs (AMD EPYC).", "RPBE single point of the defect in the perfect supercell, with a search for lower electronic states, in our DFT code (243 atoms): 10 s on one H100.", "RPBE single point of the host alone in the perfect supercell, with a search for lower electronic states, in our DFT code (243 atoms): 156 s on 8 vCPUs (AMD EPYC)."]}